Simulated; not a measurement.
{"material": "P6₃/m Si₃N₄(11-20) on I-42d CdGeAs₂(101)", "family": "junctions of semiconductors and insulators", "design": {"substrate": "CdGeAs2", "film": "Si3N4", "fit": 1}, "method": "One abrupt interface between two stoichiometric slabs in vacuum, at 0 K, with the film strained to the substrate. Indices are on the axes of each space group's standard setting. Each crystal was relaxed beforehand in r²SCAN+rVV10 in VASP. The learned potential PET-MAD ranked its faces and endings, and with D3 chose the arrangement, and but for magnetic metals and some other magnets set the film's thinning and inner displacements and each slab's far face, which DFT holds as they are. r²SCAN+rVV10 in our DFT code (PAW, 480 eV, dipole correction) relaxed up to 6 Å on each side of the interface, and the same atoms of each slab alone, for up to three pairs of endings. The values are those of the pair with the highest work of separation less the cost of its two cuts, which is the potential's less what the bare slabs gain in DFT. Band edges are those of the unstrained bulk crystals in HSE06, plus any spin–orbit shift from r²SCAN in VASP, lined up by the atoms' potentials in each slab's middle, and followed to the interface along any field there.", "check_against_measurements": {"summary": "The valence offsets were compared with published measurements on 103 pairs, whatever face was measured, and the conduction offsets on 40, many of them derived from measured gaps. They were 0.91 and 0.93 eV off (root mean square). Half of the valence offsets were within 0.38 eV, but 19 missed by over 1 eV, and the worst by 3.9 eV. Sorted afterwards, those with a face that is said to be made neutral by a partly filled plane, or with a warning of a field, did no better than predicting no change, and those with a gap of over 6 eV were about 1.2 eV off. The work and the dipole are unchecked. About a fifth of the library was added after this comparison: most of its magnets, ordered alloys and semimetals, every crystal of over 24 atoms, and those with Pr, Nd or a noble gas.", "properties": {"valence offset": {"bar": "missed, with a mean error in a change of 0.92 eV, against a bar of 0.35 and 1.76 for predicting no change", "least_change_taken_as_resolved": "0.95 eV"}, "conduction offset": {"bar": "missed, with a mean error in a change of 0.70 eV, against a bar of 0.35 and 1.42 for predicting no change", "least_change_taken_as_resolved": "0.95 eV"}}}, "known_limit": "Our DFT code often warns that a k-mesh, which is shifted off Γ, lacks the crystal's symmetry. For 107 bulk crystals with that warning, the HSE06 gaps were within 0.1 eV of VASP's. Its effect on the slabs is untested.", "warnings": ["Nothing tests how far the two crystals would react in time, or whether this interface could be grown. Other faces, endings or oxygen contents can give very different values."], "caution": "Some of these results are doubtful; see the notes after them.", "substrate": {"formula": "CdGeAs2", "space_group": "I-42d", "lattice_lengths_A": [5.96, 5.96, 11.266], "face": "(101)", "cells_in_the_ending": 2, "outer_planes_before_relaxing": "Cd, As at 0.7 Å, Cd at 1.3 Å, As₂ at 2.1 Å", "on_the_relaxed_bare_face": "each element's outermost atom lies at a depth of 0.0 Å for As, 0.5 Å for Cd and 2.1 Å for Ge", "hse06_gap_eV": 0.45, "r2scan_rvv10_gap_without_spin_orbit_coupling_eV": 0.15, "spin_orbit_coupling_included": true, "bare_ionisation_energy_eV": 4.88, "bare_electron_affinity_eV": 4.42}, "film": {"formula": "Si3N4", "space_group": "P6_3/m", "lattice_lengths_A": [7.597, 7.597, 2.903], "face": "(11-20)", "cells_in_the_ending": 1, "outer_planes_before_relaxing": "Si₂N, N at 1.1 Å, N at 1.4 Å, SiN₂ at 2.3 Å (the cut goes through a plane of Si₂N₂, and leaves it partly filled, with Si₂N)", "on_the_relaxed_bare_face": "each element's outermost atom lies at a depth of 0.0 Å for N and 0.0 Å for Si", "note": "The lattice lengths are the unstrained crystal's, and the bare levels the strained film's.", "hse06_gap_eV": 5.79, "r2scan_rvv10_gap_without_spin_orbit_coupling_eV": 4.97, "spin_orbit_coupling_included": false, "bare_ionisation_energy_eV": 6.5, "bare_electron_affinity_eV": 0.71}, "fit": "2 cells of Si₃N₄(11-20) on 2 of CdGeAs₂(101), with [0001] along [010], in 76.0 Å² and 220 atoms; the film is strained by +2.7% and −3.1% in the plane and +0.7% along its normal", "values": {"valence_offset_eV": -0.69, "conduction_offset_eV": 4.64, "work_of_separation_J_per_m2": 2.16, "shortest_distance_across_A": 1.87, "interface_dipole_eV": 0.93, "alignment": "straddling (type I), with the lower conduction edge in CdGeAs₂ and the higher valence edge in CdGeAs₂"}, "standard_errors": {"valence_offset_eV": 0.2, "conduction_offset_eV": 0.2, "interface_dipole_eV": 0.2}, "definitions": {"valence_offset_eV": "The film's valence edge less the substrate's.", "conduction_offset_eV": "The film's conduction edge less the substrate's.", "work_of_separation_J_per_m2": "The energy to part the interface into two relaxed slabs, with the film still strained.", "shortest_distance_across_A": "The shortest distance between an atom of the substrate and one of the film.", "interface_dipole_eV": "How far joining raises the film's levels against the substrate's, from where a common vacuum level puts them.", "standard_errors": "Rough allowances for tied endings, a field in a slab, charge in r²SCAN's bands or a semimetal's gap on the k-mesh. They aren't statistical, and leave out the method's own error."}, "search": ["the learned potential PET-MAD, with D3's dispersion, relaxed 32 placings of 2 pairs of endings, and has a work of separation of 2.15 J/m² for this one", "CdGeAs₂(101) is made neutral by a partly filled outer plane, and ends, before relaxing and in 2 cells of its face, in Cd, As at 0.7 Å, Cd at 1.3 Å, As₂ at 2.1 Å", "Si₃N₄ ends, before relaxing and in one cell of its face, in Si₂N, N at 1.1 Å, N at 1.4 Å, SiN₂ at 2.3 Å (the cut goes through a plane of Si₂N₂, and leaves it partly filled, with Si₂N)"], "other_endings": ["in the same DFT with Si₃N₄ ending in N, Si₂N at 1.0 Å, N at 1.4 Å, SiN₂ at 2.4 Å (the cut goes through a plane of Si₂N₂, and leaves it partly filled, with N), which ranks 0.13 J/m² behind: valence offset −2.50 eV, conduction offset +2.84 eV, dipole +2.59 eV and work of separation 1.43 J/m², with a bare ionisation energy of 9.97 eV for Si₃N₄ and N–As nearest across (its joined cell's furthest atom, of As, moved 1.26 Å; less sure, for a field in a slab, states deep in a bare slab's gap and a rearranged joined cell)"], "bonding": "shortest distance across 1.87 Å (N–As, the film's atom first); contacts within 1.17 times their covalent radii and 0.7 Å of both atoms' shortest: N–As 1.3 per nm² at 1.87 Å, N–Cd 3.9 per nm² at 2.16–2.22 Å, Si–Ge 1.3 per nm² at 2.37 Å, Si–As 3.9 per nm² at 2.43–2.46 Å", "structure": {"cell_A": [[5.96, 0.0, 0.0], [0.0, 12.745, 0.0], [0.0, 0.0, 60.48]], "symbols": "Cd As Cd As As Ge Ge As As Ge Ge As As Cd Cd As As Cd Cd As As Ge Ge As As Ge Ge As As Cd Cd As As Cd Cd As As Ge Ge As As Ge Ge As As Cd Cd As As Cd Cd As As Ge Ge As As Ge Ge As As Cd Cd As As Cd Cd As As Ge Ge As As Ge Ge As As Cd As Cd Si N Si N N Si N N Si N N Si N Si Si N Si N N Si N N Si N N Si N Si Si N Si N N Si N N Si N N Si N Si Si N Si N N Si N N Si N N Si N Si Si N Si N N Si N N Si N N Si N Si Si N Si N N Si N N Si N N Si N Si Si N Si N N Si N N Si N N Si N Si Si N Si N N Si N N Si N N Si N Si Si N Si N N Si N N Si N N Si N Si Si N Si N N Si N N Si N N Si N Si", "substrate_atoms": 80, "positions_from_the_learned_potential_A": [[2.91, 5.74, 7.49], [0.98, 7.26, 7.01], [2.51, 9.0, 8.28], [1.27, 11.3, 8.54], [4.72, 4.45, 8.7], [2.65, 0.14, 9.69], [0.04, 6.52, 9.13], [4.61, 8.47, 9.8], [1.61, 2.26, 9.5], [5.91, 10.43, 10.42], [3.03, 4.04, 10.46], [4.54, 12.38, 11.03], [1.52, 5.92, 11.0], [0.11, 1.72, 11.68], [2.96, 7.97, 11.8], [1.3, 9.92, 12.41], [4.32, 3.53, 12.45], [2.98, 11.85, 13.09], [5.96, 5.48, 13.09], [1.49, 1.13, 13.89], [4.47, 7.5, 13.89], [2.98, 2.99, 14.4], [5.96, 9.36, 14.4], [4.64, 11.3, 15.06], [1.66, 4.93, 15.06], [5.96, 0.5, 15.72], [2.98, 6.87, 15.72], [4.47, 2.36, 16.23], [1.49, 8.73, 16.23], [5.96, 4.38, 17.04], [2.98, 10.76, 17.04], [1.32, 12.7, 17.69], [4.3, 6.33, 17.69], [2.98, 1.89, 18.35], [5.96, 8.27, 18.35], [1.49, 3.92, 19.16], [4.47, 10.29, 19.16], [2.98, 5.78, 19.67], [5.96, 12.15, 19.67], [4.64, 1.35, 20.33], [1.66, 7.72, 20.33], [5.96, 3.29, 20.99], [2.98, 9.66, 20.99], [4.47, 5.15, 21.5], [1.49, 11.52, 21.5], [5.96, 7.17, 22.3], [2.98, 0.8, 22.3], [1.32, 2.74, 22.96], [4.3, 9.11, 22.96], [2.98, 4.68, 23.62], [5.96, 11.05, 23.62], [1.49, 6.7, 24.43], [4.47, 0.33, 24.43], [2.98, 8.56, 24.94], [5.96, 2.19, 24.94], [4.64, 4.13, 25.6], [1.66, 10.51, 25.6], [5.96, 6.07, 26.26], [2.98, 12.45, 26.26], [4.47, 7.94, 26.76], [1.49, 1.56, 26.76], [5.96, 9.96, 27.57], [2.98, 3.59, 27.57], [1.44, 5.58, 28.12], [4.3, 11.97, 28.26], [3.04, 7.47, 28.98], [0.08, 1.09, 29.02], [1.58, 9.59, 29.53], [4.48, 3.1, 29.71], [2.85, 11.54, 30.18], [0.13, 4.92, 29.99], [4.88, 6.81, 30.82], [1.55, 0.64, 31.26], [5.96, 9.15, 31.23], [3.13, 2.6, 31.75], [4.33, 10.82, 31.93], [1.49, 4.42, 31.93], [0.64, 12.52, 34.04], [3.64, 1.88, 34.2], [0.18, 2.66, 33.57], [0.6, 8.92, 53.42], [2.09, 7.86, 53.47], [2.09, 6.46, 52.57], [0.6, 5.8, 52.18], [0.6, 9.6, 51.86], [2.09, 10.17, 51.05], [2.09, 11.81, 50.86], [0.61, 3.28, 50.88], [0.6, 4.88, 50.56], [2.09, 5.54, 49.89], [2.09, 9.36, 49.49], [0.61, 2.28, 49.51], [2.1, 1.4, 49.4], [2.09, 12.44, 49.29], [0.6, 9.03, 48.65], [0.61, 7.32, 48.41], [2.1, 6.44, 48.4], [0.6, 12.02, 48.43], [0.61, 3.23, 48.02], [2.1, 3.68, 47.26], [2.1, 5.39, 47.05], [0.6, 9.69, 47.05], [0.6, 11.38, 46.84], [2.1, 11.85, 46.05], [2.1, 3.05, 45.65], [0.6, 8.65, 45.68], [2.09, 7.75, 45.67], [2.1, 6.05, 45.46], [0.6, 2.65, 44.81], [0.61, 0.95, 44.61], [2.1, 0.05, 44.6], [0.61, 5.66, 44.62], [0.6, 9.59, 44.22], [2.1, 10.06, 43.43], [2.1, 11.76, 43.22], [0.6, 3.31, 43.22], [0.6, 5.01, 43.01], [2.1, 5.48, 42.22], [2.1, 9.42, 41.82], [0.6, 2.28, 41.85], [2.09, 1.38, 41.84], [2.1, 12.42, 41.63], [0.6, 9.02, 40.99], [0.61, 7.32, 40.78], [2.1, 6.42, 40.77], [0.61, 12.03, 40.79], [0.6, 3.22, 40.39], [2.1, 3.69, 39.6], [2.1, 5.39, 39.39], [0.61, 9.68, 39.4], [0.6, 11.39, 39.19], [2.09, 11.87, 38.42], [2.1, 3.05, 38.0], [0.6, 8.66, 38.02], [2.1, 7.75, 38.01], [2.1, 6.05, 37.8], [0.6, 2.64, 37.13], [0.6, 0.94, 36.97], [2.09, 0.04, 36.93], [0.59, 5.71, 36.98], [0.61, 9.61, 36.59], [2.08, 10.2, 35.83], [2.09, 11.84, 35.55], [0.61, 3.32, 35.6], [0.6, 4.96, 35.44], [2.12, 5.42, 34.71], [2.04, 9.5, 34.2], [0.58, 8.93, 33.53], [0.6, 7.22, 33.42], [2.06, 6.37, 33.33], [3.58, 8.92, 53.42], [5.07, 7.86, 53.47], [5.07, 6.46, 52.57], [3.58, 5.8, 52.18], [3.58, 9.6, 51.86], [5.07, 10.17, 51.05], [5.07, 11.81, 50.86], [3.59, 3.28, 50.88], [3.58, 4.88, 50.56], [5.07, 5.54, 49.89], [5.07, 9.36, 49.49], [3.59, 2.28, 49.51], [5.08, 1.4, 49.4], [5.07, 12.44, 49.29], [3.58, 9.03, 48.65], [3.59, 7.32, 48.41], [5.08, 6.44, 48.4], [3.58, 12.02, 48.43], [3.59, 3.23, 48.02], [5.08, 3.68, 47.26], [5.08, 5.39, 47.05], [3.58, 9.69, 47.05], [3.58, 11.38, 46.84], [5.08, 11.85, 46.05], [5.08, 3.05, 45.65], [3.58, 8.65, 45.68], [5.07, 7.75, 45.67], [5.08, 6.05, 45.46], [3.58, 2.65, 44.81], [3.59, 0.95, 44.61], [5.08, 0.05, 44.6], [3.59, 5.66, 44.62], [3.58, 9.59, 44.22], [5.08, 10.06, 43.43], [5.08, 11.76, 43.22], [3.58, 3.31, 43.22], [3.58, 5.01, 43.01], [5.08, 5.48, 42.22], [5.08, 9.42, 41.82], [3.58, 2.28, 41.85], [5.07, 1.38, 41.84], [5.08, 12.42, 41.63], [3.58, 9.02, 40.99], [3.59, 7.32, 40.78], [5.08, 6.42, 40.77], [3.59, 12.03, 40.79], [3.58, 3.22, 40.39], [5.08, 3.69, 39.6], [5.08, 5.39, 39.4], [3.58, 9.69, 39.41], [3.58, 11.4, 39.19], [5.08, 11.86, 38.41], [5.07, 3.05, 38.0], [3.58, 8.68, 38.02], [5.06, 7.76, 38.01], [5.07, 6.06, 37.82], [3.59, 2.61, 37.19], [3.59, 0.93, 36.99], [5.08, 0.02, 36.92], [3.6, 5.6, 36.98], [3.56, 9.65, 36.6], [5.07, 10.17, 35.84], [5.1, 11.8, 35.53], [3.61, 3.2, 35.55], [3.6, 4.89, 35.41], [5.03, 5.38, 34.51], [5.06, 9.31, 34.32], [3.56, 9.13, 33.47], [3.47, 7.39, 33.26], [4.99, 6.52, 33.23]], "relaxed_positions_A": [[2.91, 5.74, 7.49], [0.98, 7.26, 7.01], [2.51, 9.0, 8.28], [1.27, 11.3, 8.54], [4.72, 4.45, 8.7], [2.65, 0.14, 9.69], [0.04, 6.52, 9.13], [4.61, 8.47, 9.8], [1.61, 2.26, 9.5], [5.91, 10.43, 10.42], [3.03, 4.04, 10.46], [4.54, 12.38, 11.03], [1.52, 5.92, 11.0], [0.11, 1.72, 11.68], [2.96, 7.97, 11.8], [1.3, 9.92, 12.41], [4.32, 3.53, 12.45], [2.98, 11.85, 13.09], [5.96, 5.48, 13.09], [1.49, 1.13, 13.89], [4.47, 7.5, 13.89], [2.98, 2.99, 14.4], [5.96, 9.36, 14.4], [4.64, 11.3, 15.06], [1.66, 4.93, 15.06], [5.96, 0.5, 15.72], [2.98, 6.87, 15.72], [4.47, 2.36, 16.23], [1.49, 8.73, 16.23], [5.96, 4.38, 17.04], [2.98, 10.76, 17.04], [1.32, 12.7, 17.69], [4.3, 6.33, 17.69], [2.98, 1.89, 18.35], [5.96, 8.27, 18.35], [1.49, 3.92, 19.16], [4.47, 10.29, 19.16], [2.98, 5.78, 19.67], [5.96, 12.15, 19.67], [4.64, 1.35, 20.33], [1.66, 7.72, 20.33], [5.96, 3.29, 20.99], [2.98, 9.66, 20.99], [4.47, 5.15, 21.5], [1.49, 11.52, 21.5], [5.96, 7.17, 22.3], [2.98, 0.8, 22.3], [1.32, 2.74, 22.96], [4.3, 9.11, 22.96], [2.98, 4.68, 23.62], [5.96, 11.05, 23.62], [1.49, 6.7, 24.43], [4.47, 0.33, 24.43], [2.98, 8.56, 24.94], [5.96, 2.19, 24.94], [4.64, 4.13, 25.6], [1.66, 10.51, 25.6], [5.96, 6.07, 26.26], [2.98, 12.45, 26.26], [4.47, 7.94, 26.76], [1.49, 1.56, 26.76], [5.96, 9.96, 27.57], [2.98, 3.59, 27.57], [1.44, 5.58, 28.11], [4.3, 11.98, 28.26], [3.07, 7.45, 29.01], [0.12, 1.1, 29.06], [1.59, 9.58, 29.52], [4.47, 3.1, 29.72], [2.84, 11.55, 30.18], [0.14, 4.9, 29.99], [4.91, 6.8, 30.8], [1.59, 0.65, 31.3], [5.98, 9.15, 31.23], [3.17, 2.62, 31.82], [4.33, 10.79, 31.89], [1.5, 4.42, 31.93], [0.63, 12.47, 34.06], [3.62, 1.86, 34.26], [0.16, 2.63, 33.6], [0.6, 8.92, 53.45], [2.09, 7.86, 53.5], [2.09, 6.46, 52.6], [0.6, 5.79, 52.2], [0.6, 9.6, 51.89], [2.09, 10.16, 51.07], [2.09, 11.81, 50.88], [0.61, 3.27, 50.9], [0.6, 4.87, 50.59], [2.09, 5.54, 49.92], [2.09, 9.36, 49.52], [0.6, 2.27, 49.54], [2.09, 1.4, 49.43], [2.09, 12.44, 49.32], [0.6, 9.02, 48.67], [0.61, 7.32, 48.43], [2.09, 6.44, 48.42], [0.6, 12.02, 48.46], [0.61, 3.23, 48.05], [2.1, 3.68, 47.28], [2.09, 5.39, 47.07], [0.6, 9.68, 47.08], [0.6, 11.38, 46.87], [2.09, 11.85, 46.07], [2.1, 3.05, 45.67], [0.6, 8.65, 45.7], [2.09, 7.75, 45.69], [2.1, 6.05, 45.48], [0.6, 2.65, 44.84], [0.61, 0.94, 44.63], [2.1, 0.05, 44.62], [0.6, 5.65, 44.65], [0.6, 9.58, 44.25], [2.09, 10.06, 43.45], [2.09, 11.76, 43.25], [0.6, 3.31, 43.25], [0.6, 5.01, 43.04], [2.09, 5.48, 42.25], [2.1, 9.42, 41.85], [0.6, 2.28, 41.87], [2.09, 1.38, 41.87], [2.1, 12.42, 41.65], [0.6, 9.02, 41.01], [0.61, 7.32, 40.81], [2.1, 6.42, 40.8], [0.6, 12.03, 40.82], [0.6, 3.21, 40.42], [2.09, 3.69, 39.63], [2.09, 5.39, 39.41], [0.61, 9.68, 39.42], [0.6, 11.39, 39.21], [2.1, 11.87, 38.43], [2.09, 3.04, 38.01], [0.6, 8.65, 38.04], [2.1, 7.75, 38.02], [2.1, 6.05, 37.83], [0.6, 2.63, 37.15], [0.6, 0.94, 36.96], [2.09, 0.03, 36.95], [0.59, 5.69, 36.99], [0.61, 9.59, 36.6], [2.08, 10.18, 35.84], [2.09, 11.82, 35.57], [0.61, 3.31, 35.6], [0.6, 4.95, 35.45], [2.12, 5.43, 34.71], [2.05, 9.5, 34.19], [0.58, 8.93, 33.52], [0.6, 7.22, 33.41], [2.06, 6.36, 33.32], [3.58, 8.92, 53.45], [5.07, 7.86, 53.5], [5.07, 6.46, 52.6], [3.58, 5.79, 52.2], [3.58, 9.6, 51.89], [5.07, 10.16, 51.07], [5.07, 11.81, 50.88], [3.59, 3.27, 50.9], [3.58, 4.87, 50.59], [5.07, 5.54, 49.92], [5.07, 9.36, 49.52], [3.58, 2.27, 49.54], [5.07, 1.4, 49.43], [5.07, 12.44, 49.32], [3.58, 9.02, 48.67], [3.59, 7.32, 48.43], [5.07, 6.44, 48.42], [3.58, 12.02, 48.46], [3.59, 3.23, 48.05], [5.08, 3.68, 47.28], [5.07, 5.39, 47.07], [3.58, 9.68, 47.08], [3.58, 11.38, 46.87], [5.07, 11.85, 46.07], [5.08, 3.05, 45.67], [3.58, 8.65, 45.7], [5.07, 7.75, 45.69], [5.08, 6.05, 45.48], [3.58, 2.65, 44.84], [3.59, 0.94, 44.63], [5.08, 0.05, 44.62], [3.58, 5.65, 44.65], [3.58, 9.58, 44.25], [5.07, 10.06, 43.45], [5.07, 11.76, 43.25], [3.58, 3.31, 43.25], [3.58, 5.01, 43.04], [5.07, 5.48, 42.25], [5.08, 9.42, 41.85], [3.58, 2.28, 41.87], [5.07, 1.38, 41.87], [5.08, 12.42, 41.65], [3.58, 9.02, 41.01], [3.59, 7.32, 40.81], [5.08, 6.42, 40.8], [3.58, 12.03, 40.82], [3.58, 3.21, 40.42], [5.07, 3.69, 39.63], [5.08, 5.39, 39.42], [3.58, 9.69, 39.43], [3.58, 11.39, 39.22], [5.07, 11.86, 38.42], [5.08, 3.04, 38.02], [3.58, 8.67, 38.05], [5.06, 7.76, 38.02], [5.07, 6.05, 37.85], [3.59, 2.61, 37.22], [3.59, 0.93, 36.96], [5.08, 0.01, 36.93], [3.6, 5.6, 37.0], [3.56, 9.63, 36.61], [5.07, 10.14, 35.86], [5.09, 11.78, 35.55], [3.6, 3.21, 35.57], [3.59, 4.9, 35.42], [5.03, 5.38, 34.52], [5.06, 9.3, 34.32], [3.56, 9.11, 33.47], [3.47, 7.37, 33.24], [5.0, 6.5, 33.23]], "largest_force_eV_per_A": 0.06}, "notes_on_the_results": {"warnings": ["CdGeAs₂'s bare levels, and so the dipole, are those of its partly filled plane, and may be far from a real surface's. So may the line-up, where the crystals hardly bond.", "The slab of Si₃N₄ carries a field, by which its levels are put 0.29 eV lower at the interface than in its middle. The values are less sure for that.", "Alone, the slab of Si₃N₄ has states deep in its gap, as a face that isn't fully reconstructed does. Its bare levels, the dipole and the work may therefore be far from a real surface's, and so may the line-up where the crystals hardly bond.", "In r²SCAN's narrower gaps the two crystals' bands overlap, so charge that passes between them may make the offsets too small.", "The joined cell has rearranged, moving an atom of Cd in CdGeAs₂ by 1.4 Å, and another search could end elsewhere.", "The crystals have begun to react or mix, and the values include that. These atoms have lost at least half of their shortest bonds to their own crystal, and are bonded to the other: 1 Cd of CdGeAs₂ (from As to N)."]}, "run_times": ["structure search with the learned potential PET-MAD and D3 (220 atoms): 1,423 s on 16 vCPUs (AMD EPYC).", "r²SCAN+rVV10 potentials and edges of a bulk crystal in our DFT code, 2 runs (8 to 14 atoms): 7 to 8 s each on 16 vCPUs (AMD EPYC).", "HSE06 band edges of a bulk crystal in our DFT code, 2 runs (8 to 14 atoms): 12 to 21 s each on 16 vCPUs (AMD EPYC).", "r²SCAN+rVV10 relaxation of a slab in our DFT code, 6 runs (80 to 220 atoms): 126 to 3,893 s each on 16 vCPUs (AMD EPYC, Intel Xeon).", "r²SCAN+rVV10 single point of a slab in our DFT code, 5 runs (80 to 220 atoms): 119 to 907 s each on 16 vCPUs (AMD EPYC, Intel Xeon)."]}